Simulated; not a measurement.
{"formula": "CaAu2S2", "space_group": "I4_1/amd", "property": "elastic stiffness", "method": {"name": "r²SCAN, from the stresses under strains of about 1% with the atoms relaxed, at 0 K", "program": "dft", "known_error": "In our tests of r²SCAN on semiconductors and insulators without moments, the bulk modulus was typically 6% from the measured one (167 crystals), and the shear modulus 4%, mostly too high (57)."}, "notes": ["The constants are the independent ones, in Voigt's notation, with x along a and y in the plane of a and b.", "The first three moduli are a polycrystal's, as Hill's means of Reuss's and Voigt's bounds, and they give the sound speeds and the Debye temperature. The hydrostatic bulk modulus is a single crystal's, in the limit of zero pressure. The minimum conductivity is Cahill's estimate of what vibrations alone would carry in the same solid fully disordered, at high temperature, and isn't the crystal's.", "An elastically stable crystal can still have unstable vibrations.", "The values leave out spin–orbit coupling.", "The remaining notes are on the crystal's structure and ground state.", "The gap in r²SCAN is typically 20 to 30% too narrow, by our tests.", "With spin–orbit coupling a gap in r²SCAN is usually too narrow, so it needn't be nearer the real one than the gap without."], "values": {"bulk_modulus_GPa": 46.8, "shear_modulus_GPa": 15.3, "young_modulus_GPa": 41.3, "poisson_ratio": 0.35, "elastically_stable": true, "elastic_constants_GPa": {"C11": 63.4, "C12": 21.9, "C13": 43.1, "C33": 114, "C44": 12.9, "C66": 10.7}, "density_g_per_cm3": 7.41, "hydrostatic_bulk_modulus_GPa": 42.7, "bulk_modulus_bounds_GPa": [42.7, 50.8], "shear_modulus_bounds_GPa": [14.4, 16.2], "universal_anisotropy_index": 0.81, "bulk_over_shear_modulus": 3.06, "young_moduli_along_x_y_z_GPa": [46.5, 46.5, 70.8], "linear_compressibilities_along_x_y_z_per_TPa": [11.8, 11.8, -0.15], "longitudinal_sound_speed_km_per_s": 3.01, "transverse_sound_speed_km_per_s": 1.44, "mean_sound_speed_km_per_s": 1.62, "debye_temperature_K": 171, "minimum_lattice_thermal_conductivity_W_per_m_K": 0.41}, "structure": {"origin_choice": 2, "cell": {"a": 6.012, "c": 12.358}, "sites": [["Ca", "4a", 0, 0.75, 0.125], ["Au", "8d", 0, 0, 0.5], ["S", "8e", 0, 0.25, 0.1069]], "relaxed_in": "r²SCAN", "starting_structure": "a guess, made by putting other elements into another crystal's structure, and relaxing or resizing it with learned potentials"}, "ground_state": {"method": "r²SCAN", "program": "dft", "energy_above_hull_meV_per_atom": 82, "magnetic_order": "none"}, "run_times": {"this_property": ["r²SCAN relaxation in a fixed cell for the elastic constants, 2 runs (10 atoms, 75 k-points, 4 steps): 6 to 13 s each on 16 vCPUs.", "r²SCAN relaxation in a fixed cell for the elastic constants, 3 runs (10 atoms, 75 k-points): from 6 s (2 steps) to 16 s (3 steps) on 4 vCPUs, summing to 31 s.", "Together these used 7.1 vCPU-minutes."]}}